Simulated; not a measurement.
{"property": "energy of slip along a plane", "host": "ZnO", "host_structure": "wurtzite", "slip": "slip by 1/3[1 -1 0 0] on (0 0 0 1), in the glide set", "condition": "−3% of normal strain", "series": ["The slip by 1/3[1 -1 0 0] on (0 0 0 1), in the glide set in wurtzite ZnO, by normal strain"], "definition": "It's the generalised stacking-fault energy: the excess over the perfect crystal, for each unit of area, as the crystal above a plane slips on that below. Its highest value is the unstable fault energy, and isn't a dislocation's Peierls barrier. On the straight path the atoms and the cell relax only along the normal. No atom relaxes along the vector, and the plane keeps its smallest cell, so a lower route may exist. Where the plane has unlike gaps between its layers of atoms, the curve is for one of them, which the structure shows. The strain lies along the normal, with the plane's lattice held. Every functional's energy is at r²SCAN's constant normal stress, and counts the work done against that, which is most of the strain's effect, so their agreement on it says little.", "method": "r²SCAN, with plane waves and PAW, in a leaning periodic cell of 16 atoms with no vacuum, and one slip plane in its 20 Å. The learned potential PET-MAD mapped 77 shifts, up to 0.7 Å to either side of the straight path, in the unstrained neutral crystal. It found no route over 4% lower, and r²SCAN's top fell by under 2% when it was shaken and freed sideways. The plane waves faded out smoothly about a cutoff of 540 eV, with Gaussian smearing of 0.05 eV, and energies are taken to zero width. It was relaxed on 8×8×1 k-points, and its energy is on 14×14×1. The DFT code's search for lower electronic states ran on each final structure, and included magnetic ones. HSE06, PBEsol and LDA repeated the highest points and the end as single points on r²SCAN's structures, at 510, 510 and 510 eV. The structures were scaled by 0.999 for PBEsol and 0.986 for LDA, which brings the pure host to that functional's own volume. HSE06 took the coarser mesh, and its energies add r²SCAN's change from that to the finer one. There is no spin–orbit coupling, and no vibration or temperature. Neighbours are listed out to 2.40 Å, or to 1.22 times the nearest one's distance if that is more.", "known_errors": "The energy of slip hasn't been checked against measurements. Cells half as long again moved six curves' tops by 0.3% on average. A search on a wider grid, with about four times the points, found no lower unbroken path for any of 20 curves drawn at random. The effect of strain or of carriers hasn't been checked against measurements.", "geometry_r2SCAN": {"vector_in_the_printed_cells_ang": [0.0, 1.868, 0.0], "its_length_ang": 1.868, "gap_between_the_atomic_planes_ang": 0.564}, "straight_path": {"highest_energy_mJ_per_m2": {"r2SCAN": 1193, "HSE06": 1196, "PBEsol": 1129, "LDA": 1239}, "agreement": "The methods agree on the sign. They span 110, or 9% of their mean size.", "its_share_of_the_vector": 0.5, "steepest_slope_r2SCAN_GPa": 20.78, "curve_r2SCAN": {"share_of_the_vector": [0.1, 0.2, 0.3, 0.4, 0.5, 0.6, 0.7, 0.8, 0.9, 1.0], "energy_mJ_per_m2": [212, 590, 915, 1119, 1193, 1139, 955, 651, 290, 87.8], "restoring_stress_GPa": [18.78, 19.91, 14.38, 7.43, 0.52, -6.37, -13.31, -18.82, -17.98, 0.0], "expansion_along_the_normal_ang": [0.05, 0.14, 0.23, 0.28, 0.3, 0.29, 0.24, 0.17, 0.08, 0.04], "gap_on_the_mesh_eV": [1.66, 1.52, 1.39, 1.3, 1.25, 1.27, 1.34, 1.44, 1.55, 1.6], "shortest_distance_across_the_plane_ang": ["O–Zn 1.88", "O–Zn 1.84", "O–Zn 1.82", "O–Zn 1.81", "O–Zn 1.81", "O–Zn 1.81", "O–Zn 1.82", "O–Zn 1.85", "O–Zn 1.88", "O–Zn 1.95"]}, "at_the_highest_point_r2SCAN": {"on_the_coarser_mesh_mJ_per_m2": 1193, "nearest_inequivalent_atoms": [{"element": "O", "height_ang": -2.93, "neighbours_ang": "1 Zn at 1.947, 3 Zn at 1.959", "bader_charge_e": -1.29}, {"element": "Zn", "height_ang": -2.34, "neighbours_ang": "1 O at 1.934, 3 O at 1.959", "bader_charge_e": 1.31}, {"element": "O", "height_ang": -0.41, "neighbours_ang": "2 Zn at 1.811, 1 Zn at 1.934", "bader_charge_e": -1.27}, {"element": "Zn", "height_ang": 0.41, "neighbours_ang": "2 O at 1.811, 1 O at 1.946", "bader_charge_e": 1.25}, {"element": "O", "height_ang": 2.35, "neighbours_ang": "1 Zn at 1.946, 3 Zn at 1.959", "bader_charge_e": -1.29}, {"element": "Zn", "height_ang": 2.94, "neighbours_ang": "1 O at 1.948, 3 O at 1.959", "bader_charge_e": 1.29}], "cell_ang": [[3.236, 0.0, 0.0], [1.618, 2.802, 0.0], [0.0, 0.934, 20.52]], "atoms_ang": ["Zn 1.618 0.934 0.172", "O 1.618 0.934 2.120", "Zn 3.236 1.868 2.711", "O 3.236 1.868 4.659", "Zn 1.618 0.934 5.252", "O 1.618 0.934 7.199", "Zn 3.236 1.868 7.787", "O 3.236 1.868 9.721", "Zn 1.618 1.868 10.535", "O 1.618 1.868 12.481", "Zn 3.236 2.802 13.072", "O 3.236 2.802 15.019", "Zn 1.618 1.868 15.612", "O 1.618 1.868 17.560", "Zn 3.236 2.802 18.152", "O 3.236 2.802 20.099"]}}, "energy_at_the_straight_path's_end_mJ_per_m2": {"r2SCAN": 87.8, "HSE06": 106, "PBEsol": 70.1, "LDA": 64.6}, "perfect_crystal_r2SCAN": {"space_group": "P6_3mc (186)", "unstrained_cell_to_which_the_indices_refer": {"a_ang": 3.236, "b_ang": 3.236, "c_ang": 5.212, "alpha": 90.0, "beta": 90.0, "gamma": 120.0}, "bulk_modulus_at_fixed_shape_and_sites_GPa": 150, "unstrained_gap_eV": 1.26, "stress_xx_yy_zz_GPa_tension_positive": [-3.8, -3.8, -6.6], "atoms": [{"element": "Zn", "neighbours_ang": "3 O at 1.951, 1 O at 1.963", "bader_charge_e": 1.3}, {"element": "O", "neighbours_ang": "3 Zn at 1.951, 1 Zn at 1.963", "bader_charge_e": -1.3}]}, "run_times": ["r²SCAN relaxation of the perfect crystal, in the DFT code (4 atoms): 13 s on 8 vCPUs (AMD EPYC).", "a search of paths of slip on the learned potential PET-MAD (8 atoms): 18 s on 16 vCPUs (Intel Xeon).", "r²SCAN single points of the perfect crystal, in the DFT code (16 atoms): 14 s on 8 vCPUs (AMD EPYC).", "r²SCAN relaxations and single points along a slip, in the DFT code, 2 runs (16 atoms): 85 to 701 s each on 16 vCPUs (Intel Xeon).", "HSE06 single points on r²SCAN's structures, in the DFT code (16 atoms): 315 s on 16 vCPUs (Intel Xeon).", "PBEsol search for the perfect crystal's volume, in the DFT code (4 atoms): 4 s on 8 vCPUs (AMD EPYC).", "PBEsol single points on r²SCAN's structures, in the DFT code (16 atoms): 52 s on 16 vCPUs (AMD EPYC 9755).", "LDA search for the perfect crystal's volume, in the DFT code (4 atoms): 6 s on 8 vCPUs (AMD EPYC).", "LDA single points on r²SCAN's structures, in the DFT code (16 atoms): 56 s on 16 vCPUs (Intel Xeon)."]}